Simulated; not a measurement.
{"title": "Diffusion of Rh through HfN, as an interstitial", "series": ["Guests in HfN, between the sites", "Rh in conducting nitrides, between the sites"], "method": "Plane-wave PAW DFT in our DFT code, in a neutral periodic cell of the ideal crystal, of fixed size, at 0 K, with no zero-point energy or spin–orbit coupling. The learned potential PET-OMat-S 1.0 proposed starting structures, and gives none of the values. r²SCAN relaxed them with quicker settings: a 2×2×2 k-mesh, a smearing of 0.2 eV, coarser grids, larger cores for a host's late metals, and plane waves that fade out around 390 eV. r²SCAN's energies are single points at those structures, on a 6×6×6 mesh (interpolated from a coarser one) with that cutoff at 510 eV and a search for lower electronic and magnetic states, and are extrapolated from a smearing of 0.1 eV to none. PBEsol, RPBE and optB86b-vdW gave single points on the coarse mesh, with spin only where r²SCAN has moments and with those structures stretched to each one's own lattice, and take r²SCAN's correction for the mesh.", "search": "The potential found 8 forms and tried 45 paths between them. r²SCAN then made 12 relaxations, screened the saddles that could matter by single points, and made 9 climbing-image elastic bands, from bent starts. No saddle's vibrations were calculated. The search lets the guest push out a host atom that stays near, but adds no other defect to the ideal crystal. This is diffusion through the perfect lattice, while in a real film grain boundaries are often much faster.", "definitions": "The migration barrier is the highest saddle of the lowest path found on which the guest can travel without end, over the defect's lowest form. The highest saddle over the guest's own element is the solution energy plus the barrier. The guest comes from face-centred cubic Rh. A relaxation volume is by how much the defect would swell a free crystal, and directions are on the conventional cell's three axes.", "known_errors": "Interstitials' barriers in compounds haven't been checked against measurements. In tests, a final mesh 1.6 times as dense moved 9 barriers by 0.01 eV on average (0.4% of their size, and 0.03 eV at most), and 21 vacancies' formation energies by 0.03 eV on average (1.4% of their size, and 0.13 eV at most). Cells of twice the size moved 14 barriers by 0.09 eV on average (3.0% of their size, and 0.39 eV at most), and 12 vacancies' formation energies by 0.07 eV on average (2.3% of their size, and 0.29 eV at most). VASP in our DFT code's place moved 7 barriers by 0.01 eV on average (0.3% of their size, and 0.02 eV at most), and 4 vacancies' formation energies by 0.01 eV on average (0.3% of their size, and 0.02 eV at most). The search can miss a lower path or form. Of 53 routes that a test searched again, twice as hard and with other potentials, 4 ended with a saddle or a resting form over 0.1 eV lower, and 2 with one that much higher, by up to 23% of the barrier. ", "host": {"name": "HfN", "structure": "rock salt", "space_group": "Fm-3m (225)", "r²SCAN lattice constants, Å": [4.526, 4.526, 4.526], "r²SCAN bulk modulus, GPa": 282, "supercell": "128 sites, at least 12.8 Å from their images", "formation energy, eV per atom": {"r²SCAN": -1.88, "PBEsol": -1.88, "RPBE": -1.46, "optB86b-vdW": -1.88}, "r²SCAN mean Bader charges, e": {"Hf": 2.02, "N": -2.02}, "r²SCAN chemical potentials, in eV from the pure elements'": {"Hf-rich (where N vacancies cost nothing)": {"Hf": -0.43, "N": -3.33}, "N-rich (where Hf vacancies cost nothing)": {"Hf": -1.31, "N": -2.44}}}, "values": {"migration barrier, eV": {"r²SCAN": 0.94, "PBEsol": 0.73, "RPBE": 0.93}, "solution energy, eV": {"r²SCAN": 8.14, "PBEsol": 8.57, "RPBE": 7.73, "optB86b-vdW": 8.29}, "highest saddle over the guest's own element, eV": {"r²SCAN": 9.08, "PBEsol": 9.3, "RPBE": 8.67, "optB86b-vdW": 9.12}, "directions": "That barrier is for travel in all three dimensions.", "with the guest never resting on a host atom's site": {"lowest such form over the lowest of all, eV": {"r²SCAN": 0.65, "PBEsol": 0.52, "RPBE": 0.65, "optB86b-vdW": 0.58}, "migration barrier from that form, eV": {"r²SCAN": 0.29, "PBEsol": 0.21, "RPBE": 0.28, "optB86b-vdW": 0.25}}}, "rates": {"about": "Each is log₁₀ of a rate in s⁻¹, as ν exp(−E/kT) with that functional's energy. ν is 2.4 THz, the frequency in a sine-shaped well of the limiting hop's r²SCAN height, length and mass. That leaves out the entropy and the number of equivalent hops, which can add two or more decades, and an error of 0.1 eV is 0.75 decades at 400 °C.", "one interstitial's passages over the highest saddle": {"100 °C": {"r²SCAN": -0.3, "PBEsol": 2.5, "RPBE": -0.2, "optB86b-vdW": 1.1}, "400 °C": {"r²SCAN": 5.3, "PBEsol": 6.9, "RPBE": 5.4, "optB86b-vdW": 6.2}, "800 °C": {"r²SCAN": 8.0, "PBEsol": 8.9, "RPBE": 8.0, "optB86b-vdW": 8.5}}}, "the lowest form, in r²SCAN": {"form": "The guest is on a site of N, 0.14 Å from its centre. An atom of N lies off the sites, 1.96 Å from the guest.", "guest's nearest atoms' distances, Å": {"N": [1.96], "Hf": [2.38, 2.38, 2.38, 2.54, 2.54, 2.54]}, "guest's Bader charge, e": -1.46, "guest's Bader volume, Å³": 17.9, "guest's moment, μB": 0.0, "relaxation volume, Å³": 25.9, "atoms around the guest (x y z from it, Å)": "N 1.13 -1.13 1.13; Hf 0.08 -0.08 -2.38; Hf -2.38 -0.08 0.08; Hf 0.08 2.38 0.08; Hf 2.54 -0.07 0.08; Hf 0.08 -0.07 2.54; Hf 0.07 -2.54 0.07; N 0.09 2.25 -2.25; N -2.25 2.25 0.09; N -2.25 -0.09 -2.25; N 0.08 -2.38 -2.20; N -2.20 -2.38 0.09; N 2.38 2.20 0.08; N 0.08 2.20 2.38; N 2.38 -0.08 -2.20; N -2.20 -0.08 2.38"}, "the highest saddle, in r²SCAN": {"on a hop in which": "the guest moves 1.62 Å", "guest's nearest atoms' distances, Å": {"N": [2.06, 2.1, 2.1, 2.62], "Hf": [2.2, 2.46, 2.46, 2.49]}, "guest's Bader charge, e": -0.27, "guest's Bader volume, Å³": 13.6, "guest's moment, μB": 0.0, "relaxation volume, Å³": 24.8, "atoms around the guest (x y z from it, Å)": "N -0.82 1.70 -0.82; N -0.80 -0.90 1.72; N 1.72 -0.90 -0.80; Hf -1.24 -1.32 -1.24; Hf -0.85 1.60 1.67; Hf 1.67 1.60 -0.85; Hf 1.64 -0.91 1.64; N 1.53 1.47 1.53; N -3.20 -0.87 -0.80; N -0.80 -0.87 -3.20; Hf -0.78 1.43 -3.02; Hf -3.02 1.43 -0.78; N -0.79 -3.28 -0.79; Hf -3.02 -0.85 1.50; Hf 1.50 -0.85 -3.02"}, "path": {"about": "Energies here are r²SCAN's with the quicker settings, over form A, which is the lowest with the final ones. These hops can be repeated without end, and each round advances the guest by 1.6 Å along [0 1 -1] on average.", "forms": {"A": {"energy, eV": 0.0, "form": "The guest is on a site of N, 0.14 Å from its centre. An atom of N lies off the sites, 1.96 Å from the guest."}, "B": {"energy, eV": 0.51, "form": "The guest lies off the sites, 1.61 Å from the nearest."}}, "hops": [{"from": "B", "to": "B", "in which": "the guest moves 1.62 Å"}]}, "run_times": ["r²SCAN relaxation of the perfect supercell, in our DFT code (128 atoms): 129 s on 16 vCPUs (AMD EPYC).", "r²SCAN single points at the full cutoff, on the fine mesh with a search for lower electronic states, and on the coarse mesh, in our DFT code, 4 runs (128 to 129 atoms): 49 to 65 s each on one H100.", "single points in PBEsol, RPBE, optB86b-vdW, in our DFT code (128 atoms): 206 s on 8 vCPUs (AMD EPYC).", "relaxations of a reference crystal or molecule in each functional, in our DFT code, 8 runs (1 to 2 atoms): 7 to 22 s each on 8 vCPUs (AMD EPYC).", "a search for forms and paths with the learned potential PET-OMat-S 1.0, which only proposes structures (129 atoms): 1,257 s on 8 vCPUs (AMD EPYC).", "a stretch of the search for the lowest path, which is many r²SCAN relaxations and elastic bands, in our DFT code (129 atoms): 293 s on one H100.", "single points in PBEsol, RPBE, optB86b-vdW, in our DFT code (129 atoms): 24 s on one H100."]}